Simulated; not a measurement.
{"formula": "EuAlH5", "space_group": "P2_12_12_1", "property": "orbital make-up of the electronic states", "method": {"name": "r²SCAN, with Löwdin's projections of the states", "program": "our DFT code", "known_error": "In our tests on 61 crystals, our DFT code and VASP agreed within 0.05 eV on a centre and 1 point on a share nine times in ten, but another choice of orbitals often changes a share by 10 to 60% of itself, and typically moves a centre by 0.1 eV, or by 0.3 for an early metal's d and 0.7 for a metal's p."}, "notes": ["Our DFT code projects the states on free atoms' orbitals, made orthogonal by Löwdin's method, and our own script averages over energy, so counts and shares are approximate.", "A shell's centre is the mean energy of the middle 80% of its filled states, over all its element's atoms, and its marks are the means around their 10% and 90% points. Its count includes its share of the bonds, so a formally empty shell has one too.", "Energies are from the valence-band top, and states are counted down to −12 eV, or −17 for Eu 5d and Al 3p. A shell may have gaps between its marks, so its centre is a mean and needn't be a level. Weight in a distant band can pull a mark far out, and the centre too.", "The shares of the highest filled and the lowest empty state are means over any states that are degenerate with them. Those within 0.3 eV can differ, since a flatter band nearby can outweigh that state.", "The rest of the states lies in shells that aren't named, such as most elements' outer s, or in no orbital, as between the atoms. Most metals' empty p shells aren't projected on, so their neighbours' counts and shares take in part of that weight.", "The d shell of Eu is wide enough to take in part of the neighbours' states, so its weight in the filled states can be too high.", "These states are calculated without spin–orbit coupling, which would split Eu 4f.", "The remaining notes are on the crystal's structure and ground state.", "r²SCAN can make the volume of a compound of divalent Eu 5% too small.", "r²SCAN puts europium's filled 4f states too high, so the real gap may be much wider than r²SCAN's.", "r²SCAN can choose the wrong magnetic order, or give one to a crystal that really has none."], "caution": "The crystal's structure or ground state is in some doubt; see the notes after the results.", "values": {"filled_shells": {"Eu 5d": {"electrons_per_atom": 1.4, "centre_eV": -5.33, "lower_mark_eV": -8.6, "upper_mark_eV": -3.1}, "Eu 4f": {"electrons_per_atom": 6.9, "centre_eV": -0.26, "lower_mark_eV": -0.3, "upper_mark_eV": -0.2}, "Al 3p": {"electrons_per_atom": 1.7, "centre_eV": -5.94, "lower_mark_eV": -7.7, "upper_mark_eV": -4.2}, "H 1s": {"electrons_per_atom": 1.2, "centre_eV": -5.32, "lower_mark_eV": -8.9, "upper_mark_eV": -3.4}}, "shares_within_0.3_eV_of_the_valence_band_top_percent": {"Eu 4f": 98, "Eu 5d": 1, "H 1s": 1}, "shares_within_0.3_eV_of_the_conduction_band_bottom_percent": {"Eu 5d": 81, "Eu 4f": 5, "Al 3p": 4, "H 1s": 3, "the rest": 8}, "shares_of_the_highest_filled_state_percent": {"Eu 4f": 89, "H 1s": 7, "Al 3p": 1, "Eu 5d": 1, "the rest": 1}, "shares_of_the_lowest_empty_state_percent": {"Eu 5d": 81, "Eu 4f": 5, "H 1s": 3, "Al 3p": 2, "the rest": 9}, "other_spins_edge_below_the_valence_band_top_eV": 2.94, "other_spins_edge_above_the_conduction_band_bottom_eV": 0.57, "top_and_bottom_have_opposite_spins": false}, "structure": {"cell": {"a": 4.404, "b": 5.088, "c": 12.444}, "sites": [["Eu", "4a", 0.2115, 0.1396, 0.3408], ["Al", "4a", 0.1809, 0.1259, 0.0847], ["H", "4a", 0.02, 0.8859, 0.011], ["H", "4a", 0.0193, 0.8704, 0.4925], ["H", "4a", 0.125, 0.628, 0.3271], ["H", "4a", 0.1688, 0.1014, 0.6717], ["H", "4a", 0.1889, 0.6174, 0.6608]], "relaxed_in": "r²SCAN", "starting_structure": "a guess, made by putting other elements into another crystal's structure, and relaxing or resizing it with learned potentials"}, "ground_state": {"method": "r²SCAN", "program": "our DFT code", "energy_above_hull_meV_per_atom": 0, "magnetic_order": "ferromagnetic"}, "notes_on_the_results": {"notes": ["The remaining notes are on the crystal's structure and ground state.", "Learned potentials relaxed some other structures of this formula and put them higher, and DFT didn't calculate them, so one may still be lower."]}, "run_times": {"this_property": ["Our DFT code, r²SCAN single point with density of states (28 atoms, 126 k-points, 715-point k-mesh for the density of states, spin-polarised): 2.8 min on 16 vCPUs (Intel Xeon)."]}}